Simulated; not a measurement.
{"material": "P4₁2₁2 SiO₂(101) on R-3m Ba₃As₂O₈(0001)", "family": "junctions of semiconductors and insulators", "design": {"substrate": "Ba3As2O8", "film": "SiO2 P4_12_12", "fit": 1}, "method": "One abrupt interface between two stoichiometric slabs in vacuum, at 0 K, with the film strained to the substrate. Indices are on the axes of each space group's standard setting. Each crystal was relaxed beforehand in r²SCAN+rVV10 in VASP. The learned potential PET-MAD ranked its faces and endings, and with D3 chose the arrangement, and but for magnetic metals and some other magnets set the film's thinning and inner displacements and each slab's far face, which DFT holds as they are. r²SCAN+rVV10 in our DFT code (PAW, 480 eV, dipole correction) relaxed up to 6 Å on each side of the interface, and the same atoms of each slab alone, for up to three pairs of endings. The values are those of the pair with the highest work of separation less the cost of its two cuts, which is the potential's less what the bare slabs gain in DFT. Band edges are those of the unstrained bulk crystals in HSE06, plus any spin–orbit shift from r²SCAN in VASP, lined up by the atoms' potentials in each slab's middle, and followed to the interface along any field there.", "check_against_measurements": {"summary": "The valence offsets were compared with published measurements on 103 pairs, whatever face was measured, and the conduction offsets on 40, many of them derived from measured gaps. They were 0.91 and 0.93 eV off (root mean square). Half of the valence offsets were within 0.38 eV, but 19 missed by over 1 eV, and the worst by 3.9 eV. Sorted afterwards, those with a face that is said to be made neutral by a partly filled plane, or with a warning of a field, did no better than predicting no change, and those with a gap of over 6 eV were about 1.2 eV off. The work and the dipole are unchecked. About a fifth of the library was added after this comparison: most of its magnets, ordered alloys and semimetals, every crystal of over 24 atoms, and those with Pr, Nd or a noble gas.", "properties": {"valence offset": {"bar": "missed, with a mean error in a change of 0.92 eV, against a bar of 0.35 and 1.76 for predicting no change", "least_change_taken_as_resolved": "0.95 eV"}, "conduction offset": {"bar": "missed, with a mean error in a change of 0.70 eV, against a bar of 0.35 and 1.42 for predicting no change", "least_change_taken_as_resolved": "0.95 eV"}}}, "known_limit": "Our DFT code often warns that a k-mesh, which is shifted off Γ, lacks the crystal's symmetry. For 107 bulk crystals with that warning, the HSE06 gaps were within 0.1 eV of VASP's. Its effect on the slabs is untested.", "warnings": ["Nothing tests how far the two crystals would react in time, or whether this interface could be grown. Other faces, endings or oxygen contents can give very different values."], "caution": "Some of these results are doubtful; see the notes after them.", "substrate": {"formula": "Ba3As2O8", "space_group": "R-3m", "lattice_lengths_A": [5.752, 5.752, 21.204], "face": "(0001)", "cells_in_the_ending": 1, "outer_planes_before_relaxing": "Ba, O₃ at 0.6 Å, As at 1.1 Å, BaO₂ at 2.7 Å", "on_the_relaxed_bare_face": "each element's outermost atom lies at a depth of 0.0 Å for Ba, 0.4 Å for O and 1.0 Å for As", "hse06_gap_eV": 6.27, "r2scan_rvv10_gap_without_spin_orbit_coupling_eV": 5.1, "spin_orbit_coupling_included": true, "bare_ionisation_energy_eV": 5.75, "bare_electron_affinity_eV": -0.52}, "film": {"formula": "SiO2", "space_group": "P4_12_12", "lattice_lengths_A": [4.954, 4.954, 6.855], "face": "(101)", "cells_in_the_ending": 1, "outer_planes_before_relaxing": "O, SiO at 1.5 Å, SiO₂ at 2.0 Å, SiO₂ at 2.5 Å", "on_the_relaxed_bare_face": "each element's outermost atom lies at a depth of 0.0 Å for O and 1.1 Å for Si", "note": "The lattice lengths are the unstrained crystal's, and the bare levels the strained film's.", "hse06_gap_eV": 7.56, "r2scan_rvv10_gap_without_spin_orbit_coupling_eV": 6.27, "spin_orbit_coupling_included": false, "bare_ionisation_energy_eV": 11.6, "bare_electron_affinity_eV": 4.05}, "fit": "2 cells of SiO₂(101) on 3 of Ba₃As₂O₈(0001), with [11-1] along [10-10], in 86.0 Å² and 237 atoms; the film is strained by +2.0% and +0.6% in the plane and +0.3% along its normal", "values": {"valence_offset_eV": -2.07, "conduction_offset_eV": -0.79, "work_of_separation_J_per_m2": 1.19, "shortest_distance_across_A": 1.6, "interface_dipole_eV": 3.78, "alignment": "staggered (type II), with the lower conduction edge in SiO₂ and the higher valence edge in Ba₃As₂O₈"}, "standard_errors": {}, "definitions": {"valence_offset_eV": "The film's valence edge less the substrate's.", "conduction_offset_eV": "The film's conduction edge less the substrate's.", "work_of_separation_J_per_m2": "The energy to part the interface into two relaxed slabs, with the film still strained.", "shortest_distance_across_A": "The shortest distance between an atom of the substrate and one of the film.", "interface_dipole_eV": "How far joining raises the film's levels against the substrate's, from where a common vacuum level puts them."}, "search": ["the learned potential PET-MAD, with D3's dispersion, relaxed 32 placings, and has a work of separation of 0.56 J/m² for this one", "Ba₃As₂O₈ ends, before relaxing and in one cell of its face, in Ba, O₃ at 0.6 Å, As at 1.1 Å, BaO₂ at 2.7 Å", "SiO₂ ends, before relaxing and in one cell of its face, in O, SiO at 1.5 Å, SiO₂ at 2.0 Å, SiO₂ at 2.5 Å", "SiO₂ is chiral, and the search may have laid it in either hand"], "other_endings": [], "bonding": "shortest distance across 1.60 Å (Si–O, the film's atom first); contacts within 1.17 times their covalent radii and 0.7 Å of both atoms' shortest: Si–O 1.2 per nm² at 1.60 Å, O–Ba 5.8 per nm² at 2.49–3.25 Å, Si–Ba 1.2 per nm² at 3.74 Å", "structure": {"cell_A": [[0.0, 9.963, 0.0], [-8.628, -4.981, 0.0], [0.0, 0.0, 56.0]], "symbols": "Ba O O O As O Ba O As O O O Ba Ba O O O As O Ba O As O O O Ba Ba O O O As O Ba O As O O O Ba Ba O O O As O Ba O As O O O Ba Ba O O O As O Ba O As O O O Ba Ba O O O As O Ba O As O O O Ba Ba O O O As O Ba O As O O O Ba Ba O O O As O Ba O As O O O Ba Ba O O O As O Ba O As O O O Ba O Si O O Si O O Si O O Si O O Si O O Si O O Si O O Si O O Si O O Si O O Si O O Si O O Si O O Si O O Si O O Si O O Si O O Si O O Si O O Si O O Si O O Si O O Si O O Si O O Si O O Si O O Si O O Si O O Si O O Si O O Si O O Si O O Si O O Si O O Si O O Si O O Si O O Si O O Si O O Si O", "substrate_atoms": 117, "positions_from_the_learned_potential_A": [[-5.75, -0.0, 7.17], [-1.5, 2.44, 7.6], [-4.24, 2.47, 7.6], [-2.89, 0.08, 7.59], [-2.88, 1.66, 8.19], [-5.75, -0.0, 9.62], [-5.75, 3.33, 9.68], [-2.88, 1.65, 9.89], [-5.75, -0.0, 11.31], [-4.26, 4.18, 11.87], [-7.24, 4.18, 11.87], [-5.75, 1.6, 11.87], [-2.88, 1.66, 12.44], [-5.75, 3.32, 14.09], [-4.36, 0.8, 14.65], [-1.39, 0.8, 14.65], [-2.88, 3.38, 14.65], [-5.75, 0.0, 15.23], [-5.75, 3.32, 16.66], [-2.88, 1.66, 16.8], [-2.88, 4.98, 16.93], [-5.75, 3.32, 18.36], [-7.14, 2.52, 18.94], [-4.36, 2.52, 18.94], [-5.75, 4.92, 18.94], [-5.75, 0.0, 19.51], [-2.88, 1.66, 21.15], [-4.38, 4.13, 21.68], [-7.13, 4.11, 21.62], [-5.75, 1.72, 21.68], [-5.76, 3.32, 22.25], [-2.97, 1.92, 23.65], [-5.68, -0.05, 23.89], [-5.85, 3.34, 23.93], [-2.86, 1.73, 25.34], [-4.22, 0.89, 25.9], [-1.46, 0.89, 25.77], [-2.81, 3.25, 26.08], [-5.79, 3.2, 26.51], [-8.62, 4.98, 7.17], [-4.37, 7.43, 7.6], [-7.12, -2.51, 7.6], [-5.77, 5.06, 7.59], [-5.75, 6.64, 8.19], [-8.63, 4.98, 9.62], [-8.63, -1.66, 9.68], [-5.75, 6.63, 9.89], [-8.63, 4.98, 11.31], [-7.14, -0.8, 11.87], [-1.49, 4.18, 11.87], [-0.0, 1.6, 11.87], [-5.75, -3.32, 12.44], [-0.0, 3.32, 14.09], [-7.24, -4.18, 14.65], [-4.26, 5.78, 14.65], [-5.75, -1.6, 14.65], [-0.0, 0.0, 15.23], [-8.63, -1.66, 16.66], [-5.75, -3.32, 16.8], [-5.75, -0.0, 16.93], [-0.0, 3.32, 18.36], [-1.39, 2.52, 18.94], [-7.24, -2.46, 18.94], [0.0, 4.92, 18.94], [-0.0, 0.0, 19.51], [-5.75, -3.32, 21.15], [-7.24, -0.87, 21.67], [-1.38, 4.13, 21.66], [-0.0, 1.73, 21.67], [-0.01, 3.33, 22.24], [-5.81, 6.57, 23.74], [-8.5, 4.96, 23.91], [-0.01, 3.33, 23.92], [-5.75, 6.62, 25.44], [-7.13, -4.08, 26.09], [-4.37, 5.83, 26.02], [-5.74, -1.74, 25.98], [-8.59, -1.63, 26.4], [-2.87, 4.98, 7.17], [-7.25, 2.44, 7.6], [-1.37, 7.45, 7.6], [-0.01, 5.06, 7.59], [-8.63, 1.66, 8.19], [-2.88, 4.98, 9.62], [-2.87, -1.66, 9.68], [-0.0, 6.63, 9.89], [-2.88, 4.98, 11.31], [-1.39, -0.8, 11.87], [-4.36, -0.8, 11.87], [-2.88, 6.58, 11.87], [-0.0, 6.64, 12.44], [-2.88, -1.66, 14.09], [-1.49, 5.78, 14.65], [-7.14, 0.8, 14.65], [0.0, 8.36, 14.65], [-2.88, 4.98, 15.23], [-2.88, -1.66, 16.66], [0.0, 6.64, 16.8], [-0.0, -0.0, 16.93], [-2.88, -1.66, 18.36], [-4.26, -2.46, 18.94], [-1.49, 7.5, 18.94], [-2.88, -0.06, 18.94], [-2.88, 4.98, 19.51], [0.0, 6.64, 21.15], [-1.49, -0.85, 21.69], [-4.25, -0.86, 21.61], [-2.89, 6.71, 21.67], [-2.88, -1.65, 22.23], [-0.19, 6.64, 23.63], [-2.89, 4.97, 23.94], [-2.98, -1.6, 23.91], [-0.04, 6.62, 25.32], [-1.36, 5.82, 26.01], [-7.27, 0.81, 25.79], [-8.6, 3.22, 25.9], [-2.84, -1.59, 26.46], [-5.93, -2.19, 48.83], [-5.23, -1.73, 47.55], [-4.54, -0.18, 47.54], [-8.25, -0.12, 47.02], [-1.21, 1.28, 46.66], [-7.05, 4.16, 46.73], [-0.92, -0.25, 46.77], [-8.54, 3.45, 46.51], [-6.25, -1.69, 46.21], [-0.1, 2.31, 46.39], [-7.78, -1.29, 46.07], [-4.35, 0.54, 44.97], [-8.09, -0.95, 44.54], [-8.26, 3.32, 43.42], [-7.74, 4.85, 43.39], [-2.77, -0.18, 43.01], [-8.56, -1.15, 43.02], [-5.83, -3.33, 42.91], [-8.33, -2.67, 42.55], [-7.27, -3.89, 42.44], [-5.2, 0.57, 42.45], [-7.74, -0.12, 42.08], [-6.67, 1.09, 42.03], [-7.22, 5.54, 40.92], [-6.59, 1.64, 40.51], [-6.78, 5.88, 39.41], [-6.27, -2.55, 39.35], [-1.29, 2.38, 38.98], [-7.08, 1.42, 38.99], [-4.35, -0.76, 38.88], [-6.85, -0.11, 38.52], [-5.79, -1.32, 38.41], [-8.04, -4.34, 38.43], [-1.94, -0.05, 38.05], [-0.88, 1.16, 38.0], [-5.74, -1.86, 36.89], [-0.8, 1.71, 36.48], [-5.3, -1.52, 35.38], [-4.79, 0.01, 35.32], [-8.43, -0.04, 34.95], [-1.29, 1.49, 34.96], [-7.18, 4.29, 34.85], [-1.05, -0.04, 34.49], [-8.62, 3.73, 34.38], [-6.56, -1.77, 34.4], [-0.47, 2.51, 34.0], [-8.03, -1.26, 33.98], [-8.54, 3.23, 32.86], [-7.98, -0.8, 32.41], [-8.03, 3.08, 31.36], [-7.31, 4.58, 30.98], [-2.65, -0.61, 31.3], [-8.22, -1.12, 30.87], [-5.5, 6.52, 30.5], [-8.05, -2.77, 30.61], [-6.98, -3.92, 30.64], [-4.98, 0.37, 30.4], [-7.39, -0.24, 29.85], [-6.38, 1.1, 29.94], [-2.12, -0.58, 28.71], [-1.62, 5.28, 48.83], [-0.92, 5.75, 47.55], [-0.23, 7.29, 47.54], [-3.94, 7.35, 47.02], [-5.53, 3.77, 46.66], [-2.73, 1.67, 46.73], [-5.24, 2.24, 46.77], [-4.23, 0.96, 46.51], [-1.93, 5.78, 46.21], [-4.41, 4.8, 46.39], [-3.46, 6.18, 46.07], [-0.03, 8.01, 44.97], [-3.77, 6.52, 44.54], [-3.95, 0.83, 43.42], [-3.43, 2.36, 43.39], [-7.08, 2.31, 43.01], [-4.25, 6.33, 43.02], [-1.51, 4.15, 42.91], [-4.01, 4.8, 42.55], [-2.95, 3.59, 42.44], [-0.89, 8.04, 42.45], [-3.42, 7.35, 42.08], [-2.36, 8.56, 42.03], [-2.9, 3.05, 40.92], [-2.28, -0.85, 40.51], [-2.47, 3.39, 39.41], [-1.95, 4.92, 39.35], [-5.6, 4.87, 38.98], [-2.77, -1.07, 38.99], [-0.03, 6.71, 38.88], [-2.53, 7.36, 38.52], [-1.47, 6.15, 38.41], [-3.72, 3.14, 38.43], [-6.26, 2.44, 38.05], [-5.19, 3.66, 38.0], [-1.42, 5.61, 36.89], [-5.11, 4.2, 36.48], [-0.99, 5.95, 35.38], [-0.47, 7.48, 35.32], [-4.12, 7.43, 34.95], [-5.6, 3.98, 34.96], [-2.87, 1.8, 34.85], [-5.37, 2.45, 34.49], [-4.31, 1.24, 34.38], [-2.25, 5.7, 34.4], [-4.78, 5.0, 34.0], [-3.72, 6.21, 33.99], [-4.22, 0.76, 32.86], [-3.67, 6.64, 32.42], [-3.72, 0.57, 31.35], [-2.96, 2.03, 30.94], [-6.94, 1.92, 31.29], [-3.91, 6.28, 30.88], [-1.2, 4.04, 30.49], [-3.76, 4.64, 30.66], [-2.66, 3.52, 30.64], [-0.63, 7.87, 30.4], [-3.02, 7.13, 29.89], [-2.08, 8.51, 29.97], [-6.27, 2.09, 28.77]], "relaxed_positions_A": [[-5.75, -0.0, 7.17], [-1.5, 2.44, 7.6], [-4.24, 2.47, 7.6], [-2.89, 0.08, 7.59], [-2.88, 1.66, 8.19], [-5.75, -0.0, 9.62], [-5.75, 3.33, 9.68], [-2.88, 1.65, 9.89], [-5.75, 0.0, 11.31], [-4.26, 4.18, 11.87], [-7.24, 4.18, 11.87], [-5.75, 1.6, 11.87], [-2.88, 1.66, 12.44], [-5.75, 3.32, 14.09], [-4.36, 0.8, 14.65], [-1.39, 0.8, 14.65], [-2.88, 3.38, 14.65], [-5.75, 0.0, 15.23], [-5.75, 3.32, 16.66], [-2.88, 1.66, 16.8], [-2.88, 4.98, 16.93], [-5.75, 3.32, 18.36], [-7.14, 2.52, 18.94], [-4.36, 2.52, 18.94], [-5.75, 4.92, 18.94], [-5.75, 0.0, 19.51], [-2.88, 1.66, 21.15], [-4.37, 4.09, 21.8], [-7.14, 4.12, 21.59], [-5.71, 1.71, 21.76], [-5.81, 3.33, 22.28], [-3.36, 2.91, 25.22], [-5.59, -0.11, 23.94], [-6.08, 3.36, 23.94], [-2.87, 1.76, 26.31], [-4.04, 0.59, 26.37], [-1.28, 1.31, 26.15], [-2.98, 2.72, 27.9], [-5.91, 3.22, 26.49], [-8.62, 4.98, 7.17], [-4.37, 7.43, 7.6], [-7.12, -2.51, 7.6], [-5.77, 5.06, 7.59], [-5.75, 6.64, 8.19], [-8.63, 4.98, 9.62], [-8.63, -1.66, 9.68], [-5.75, 6.63, 9.89], [-8.63, 4.98, 11.31], [-7.14, -0.8, 11.87], [-1.49, 4.18, 11.87], [0.0, 1.6, 11.87], [-5.75, -3.32, 12.44], [0.0, 3.32, 14.09], [-7.24, -4.18, 14.65], [-4.26, 5.78, 14.65], [-5.75, -1.6, 14.65], [0.0, 0.0, 15.23], [-8.63, -1.66, 16.66], [-5.75, -3.32, 16.8], [-5.75, 0.0, 16.93], [0.0, 3.32, 18.36], [-1.39, 2.52, 18.94], [-7.24, -2.46, 18.94], [0.0, 4.92, 18.94], [0.0, 0.0, 19.51], [-5.75, -3.32, 21.15], [-7.24, -0.87, 21.77], [-1.4, 4.08, 21.72], [-0.03, 1.72, 21.74], [-0.01, 3.32, 22.32], [-5.82, 6.57, 23.75], [-8.53, 5.03, 23.98], [-0.05, 3.28, 24.0], [-5.74, 6.56, 25.45], [-7.1, -4.15, 26.13], [-4.36, 5.78, 26.0], [-5.73, -1.79, 26.0], [-8.35, -1.48, 26.58], [-2.87, 4.98, 7.17], [-7.25, 2.44, 7.6], [-1.37, 7.45, 7.6], [-0.01, 5.06, 7.59], [-8.63, 1.66, 8.19], [-2.88, 4.98, 9.62], [-2.87, -1.66, 9.68], [-0.0, 6.63, 9.89], [-2.88, 4.98, 11.31], [-1.39, -0.8, 11.87], [-4.36, -0.8, 11.87], [-2.88, 6.58, 11.87], [0.0, 6.64, 12.44], [-2.88, -1.66, 14.09], [-1.49, 5.78, 14.65], [-7.14, 0.8, 14.65], [0.0, 8.36, 14.65], [-2.88, 4.98, 15.23], [-2.88, -1.66, 16.66], [0.0, 6.64, 16.8], [0.0, 0.0, 16.93], [-2.88, -1.66, 18.36], [-4.26, -2.46, 18.94], [-1.49, 7.5, 18.94], [-2.88, -0.06, 18.94], [-2.88, 4.98, 19.51], [0.0, 6.64, 21.15], [-1.49, -0.78, 21.72], [-4.24, -0.79, 21.62], [-2.9, 6.76, 21.7], [-2.87, -1.6, 22.24], [-0.41, 6.62, 23.62], [-2.84, 5.08, 23.9], [-3.0, -1.46, 23.92], [-0.07, 6.59, 25.28], [-1.3, 5.7, 26.04], [-7.24, 0.85, 25.62], [-8.69, 3.19, 25.87], [-2.89, -1.86, 26.5], [-5.98, -2.51, 48.26], [-5.27, -2.05, 46.98], [-4.58, -0.5, 46.97], [-8.29, -0.44, 46.45], [-1.26, 0.96, 46.09], [-7.09, 3.84, 46.16], [-0.97, -0.57, 46.2], [-8.59, 3.13, 45.94], [-6.29, -2.01, 45.64], [-0.14, 1.99, 45.82], [-7.82, -1.61, 45.5], [-4.39, 0.22, 44.4], [-8.13, -1.27, 43.97], [-8.3, 3.0, 42.85], [-7.78, 4.53, 42.82], [-2.81, -0.5, 42.44], [-8.6, -1.47, 42.45], [-5.87, -3.65, 42.34], [-8.37, -2.99, 41.98], [-7.31, -4.21, 41.87], [-5.25, 0.25, 41.88], [-7.78, -0.44, 41.51], [-6.71, 0.77, 41.46], [-7.26, 5.22, 40.35], [-6.63, 1.32, 39.94], [-6.82, 5.56, 38.84], [-6.31, -2.87, 38.78], [-1.33, 2.06, 38.41], [-7.12, 1.1, 38.42], [-4.39, -1.08, 38.31], [-6.89, -0.43, 37.95], [-5.83, -1.64, 37.84], [-8.08, -4.66, 37.86], [-1.99, -0.37, 37.48], [-0.92, 0.85, 37.43], [-5.78, -2.18, 36.32], [-0.84, 1.39, 35.91], [-5.35, -1.84, 34.81], [-4.83, -0.31, 34.75], [-8.48, -0.36, 34.38], [-1.33, 1.17, 34.39], [-7.22, 3.97, 34.28], [-1.1, -0.36, 33.92], [-8.67, 3.41, 33.81], [-6.6, -2.09, 33.83], [-0.49, 2.18, 33.47], [-8.08, -1.58, 33.4], [-8.52, 2.87, 32.33], [-8.14, -1.13, 31.84], [-7.91, 2.64, 30.87], [-7.11, 4.08, 30.5], [-2.53, -0.88, 30.96], [-8.2, -1.62, 30.31], [-5.31, 5.94, 29.77], [-7.76, -3.24, 30.34], [-6.75, -4.41, 30.18], [-4.84, 0.01, 29.85], [-7.24, -0.75, 29.38], [-6.31, 0.65, 29.53], [-1.9, -0.67, 28.45], [-1.66, 4.96, 48.26], [-0.96, 5.43, 46.98], [-0.27, 6.97, 46.97], [-3.98, 7.03, 46.45], [-5.57, 3.45, 46.09], [-2.78, 1.35, 46.16], [-5.28, 1.92, 46.2], [-4.27, 0.64, 45.94], [-1.97, 5.46, 45.64], [-4.45, 4.48, 45.82], [-3.51, 5.86, 45.5], [-0.07, 7.69, 44.4], [-3.82, 6.2, 43.97], [-3.99, 0.51, 42.85], [-3.47, 2.04, 42.82], [-7.12, 1.99, 42.44], [-4.29, 6.01, 42.45], [-1.56, 3.83, 42.34], [-4.06, 4.48, 41.98], [-3.0, 3.27, 41.87], [-0.93, 7.72, 41.88], [-3.47, 7.03, 41.51], [-2.4, 8.24, 41.46], [-2.95, 2.73, 40.35], [-2.32, -1.17, 39.94], [-2.51, 3.07, 38.84], [-1.99, 4.6, 38.78], [-5.64, 4.55, 38.41], [-2.81, -1.39, 38.42], [-0.08, 6.39, 38.31], [-2.58, 7.04, 37.95], [-1.52, 5.83, 37.84], [-3.77, 2.82, 37.86], [-6.3, 2.12, 37.48], [-5.23, 3.34, 37.43], [-1.47, 5.29, 36.32], [-5.15, 3.88, 35.91], [-1.03, 5.63, 34.81], [-0.51, 7.16, 34.75], [-4.16, 7.11, 34.38], [-5.64, 3.66, 34.39], [-2.91, 1.48, 34.28], [-5.41, 2.13, 33.92], [-4.35, 0.92, 33.81], [-2.29, 5.38, 33.83], [-4.85, 4.7, 33.45], [-3.75, 5.89, 33.38], [-4.27, 0.43, 32.3], [-3.7, 6.28, 31.81], [-3.61, 0.33, 30.83], [-2.93, 1.77, 30.46], [-6.9, 1.4, 30.91], [-3.71, 5.87, 30.24], [-0.99, 3.31, 29.57], [-3.3, 4.34, 29.98], [-2.59, 2.97, 29.43], [-0.54, 7.5, 29.91], [-2.96, 6.98, 29.37], [-1.95, 8.3, 29.63], [-6.43, 1.7, 28.4]], "largest_force_eV_per_A": 0.049}, "notes_on_the_results": {"warnings": ["Alone, the slab of SiO₂ has states deep in its gap, as a face that isn't fully reconstructed does. Its bare levels, the dipole and the work may therefore be far from a real surface's, and so may the line-up where the crystals hardly bond.", "The joined cell has rearranged, moving an atom of O in Ba₃As₂O₈ by 2.0 Å, and another search could end elsewhere."]}, "run_times": ["structure search with the learned potential PET-MAD and D3 (237 atoms): 1,065 s on 16 vCPUs (AMD EPYC).", "r²SCAN+rVV10 potentials and edges of a bulk crystal in our DFT code, 2 runs (12 to 13 atoms): 4 to 8 s each on 16 vCPUs (AMD EPYC).", "HSE06 band edges of a bulk crystal in our DFT code, 2 runs (12 to 13 atoms): 8 to 15 s each on 16 vCPUs (AMD EPYC).", "r²SCAN+rVV10 relaxation of a slab in our DFT code, 4 runs (117 to 237 atoms): 151 to 2,652 s each on 16 vCPUs (Intel Xeon).", "r²SCAN+rVV10 single point of a slab in our DFT code (237 atoms): 260 s on 60 vCPUs (AMD EPYC).", "r²SCAN+rVV10 single point of a slab in our DFT code, 2 runs (117 to 120 atoms): 175 to 188 s each on 16 vCPUs (Intel Xeon)."]}